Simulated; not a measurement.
{"formula": "AgMn2InSe4", "space_group": "I-42m", "property": "magnetic ground state among collinear orders", "method": {"name": "r²SCAN+rVV10", "program": "dft", "known_error": "On insulators without a U in our tests, it told rightly whether a magnet has a net moment or is an antiferromagnet in 124 of 135, missed measured ordered moments by 0.4 μB on average, and gave an order to 9 of 22 that really have none. Its competing phases and elements may have used one too. Put on one zero, their energies agreed within 0.13 meV per atom in nine of ten, but about one magnetic run in fifty ended in another state."}, "notes": ["The moments are spins alone, and a site's is that within a sphere whose radius is about 0.4 of its atom's shortest bond.", "Without a U, the gap in r²SCAN+rVV10 of a compound with moments on an open d shell can be several times too narrow."], "caution": "Some of these results are doubtful; see the notes after them.", "values": {"magnetic_order": "antiferromagnetic", "kind_of_order_is_decided_in_this_method": true, "net_moment_μB_per_formula_unit": 0.0, "site_moments_μB": {"Mn": [4.23, -4.23]}, "list_of_orders": [{"order": "the ground state's order (spins opposed in all of the Mn–Mn pairs at 4.25 Å and all at 5.84 Å)", "energy_meV_per_magnetic_atom": -76}, {"order": "spins opposed in all of the Mn–Mn pairs at 4.25 Å and none at 5.84 Å", "energy_meV_per_magnetic_atom": -69}, {"order": "spins opposed in half of the Mn–Mn pairs at 4.25 Å and none at 5.84 Å", "energy_meV_per_magnetic_atom": -44}, {"order": "spins opposed in half of the Mn–Mn pairs at 4.25 Å and half at 5.84 Å", "energy_meV_per_magnetic_atom": -43}, {"order": "parallel spins", "energy_meV_per_magnetic_atom": 0}]}, "structure": {"cell": {"a": 5.967, "c": 11.672}, "sites": [["Ag", "2a", 0, 0, 0], ["Mn", "4d", 0, 0.5, 0.25], ["In", "2b", 0, 0, 0.5], ["Se", "8i", 0.2469, 0.2469, 0.368]], "relaxed_in": "r²SCAN+rVV10", "starting_structure": "a guess, made by putting other elements into another crystal's structure, and relaxing or resizing it with learned potentials"}, "ground_state": {"method": "r²SCAN+rVV10", "program": "dft", "energy_above_hull_meV_per_atom": 13}, "notes_on_the_results": {"notes": ["By their coarse meshes of k-points, the list's energies can be several meV off.", "Spins are opposed in all of the Mn–Mn pairs at 4.22 Å and in all at 5.84 Å. The spins form alternating (101) layers, 2.7 Å apart.", "This is the lowest state found from seven collinear starts. The list's distances and energies, per Mn, are from rougher runs with fewer k-points, on the structure relaxed from parallel spins. With the two compared states relaxed and with the full k-points, this state lies 80 meV per Mn below parallel spins. The list leaves out further states, from −36 up."]}}